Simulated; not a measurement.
{"formula": "BaHf4(PO4)6", "space_group": "R-3", "property": "lattice thermal conductivity", "of": {"temperature_K": 300}, "method": {"name": "the phonons' Boltzmann equation with three-phonon, four-phonon and isotope scattering, and wave-like tunnelling between branches, on forces from r²SCAN", "program": "The DFT code, and phono3py 4.13, with our own scripts for the force constants, the four-phonon rates and the isotopes' scattering", "known_error": "In our test of r²SCAN near 300 K on 44 crystals that are bonded in three dimensions, it lay typically 13% above single crystals' measured values and 50% above polycrystals', and one in ten was off by a factor of 2. Our first tests had four-phonon rates from the quartic constants alone. With this record's method, on r²SCAN's or r²SCAN+rVV10's forces from the DFT code, 68 crystals' conductivities near 300 K lay a median of 12% above their measured values, and missed them by a factor of 1.3 on average. Most of those have no molecular ion."}, "notes": ["The crystal is taken as perfectly ordered, and any mixing of its elements on one kind of site, as in a solid solution, would usually lower the conductivity, and greatly if their masses differ widely.", "The conductivity is a mean over directions, for the perfect lattice as it is at 0 K, whether or not that survives to this temperature.", "The force constants were fitted to the forces in 48 randomly displaced supercells, with Born charges found by perturbation theory with r²SCAN.", "The strongest bonds set the cubic forces' share, which says little of a loosely held atom.", "The carriers' medians are weighted by the heat that each mode carries, and that of the free path needn't be the product of the other two. These medians follow whichever modes still carry the heat, so more scattering can raise them.", "Branches are counted from the lowest at each wavevector.", "The phonons' mesh has 225 wavevectors, and a listed mode's share of the heat is that of all its equivalent wavevectors together. The modes nearest Γ also stand for the longer waves that the mesh misses, so their shares, and those of the lowest frequencies, depend on the mesh. The four-phonon rates are sampled at random, so the lifetime and share of a mode that is scattered mostly that way can be far off.", "Tunnelling between branches is in the conductivity, and is left out of the shares of the heat and of the medians.", "Wavevectors q are in the reciprocal axes of the conventional cell.", "The values leave out spin–orbit coupling.", "The remaining notes are on the crystal's structure and ground state.", "The gap in r²SCAN is typically 20 to 30% too narrow, by our tests."], "caution": "Some of these results are doubtful; see the notes after them.", "values": {"conductivity_W_per_m_K": 1.2, "conductivity_by_axis_W_per_m_K": {"a": 1.1, "b": 1.1, "c": 1.2}, "isotopically_pure_conductivity_W_per_m_K": 1.2, "conductivity_in_100_nm_grains_W_per_m_K": 1.1, "conductivity_by_axis_within_one_100_nm_grain_W_per_m_K": {"a": 1.1, "b": 1.1, "c": 1.1}, "frequency_below_which_heat_is_carried_in_100_nm_grains_cm-1": {"50%": 66, "90%": 211}, "percent_of_heat_by_the_lowest_three_branches_in_100_nm_grains": 36, "lattice_thermal_diffusivity_mm2_per_s": 0.63, "isochoric_heat_capacity_MJ_per_m3_K": 1.86, "heat_carriers": {"median_free_path_nm": 5.8, "median_speed_km_per_s": 2.3, "median_lifetime_ps": 2.4, "percent_of_heat_capacity_that_carries_half_the_heat": 1.5}, "frequency_below_which_heat_is_carried_cm-1": {"50%": 59, "90%": 202}, "percent_of_heat_by_frequency_cm-1": {"0 to 50": 38, "50 to 100": 37, "100 to 150": 10, "150 to 200": 5, "200 to 250": 4, "250 to 300": 1, "300 to 350": 1, "over 350": 5}, "percent_of_heat_by_branch": {"1": 10, "2": 15, "3": 16, "4": 10, "5": 12, "6": 1, "7 to 105": 36}, "modes_that_carry_the_most_heat": [{"branch": 2, "at": "q = (1/5, 0, 0)", "equivalent_wavevectors": 6, "frequency_cm-1": 33, "speed_km_per_s": 3.9, "lifetime_ps": 8.5, "percent_of_heat": 7.5}, {"branch": 1, "at": "q = (1/5, 0, 0)", "equivalent_wavevectors": 6, "frequency_cm-1": 26, "speed_km_per_s": 2.5, "lifetime_ps": 9.8, "percent_of_heat": 3.3}, {"branch": 2, "at": "q = (0, 1/5, 1/3)", "equivalent_wavevectors": 6, "frequency_cm-1": 27, "speed_km_per_s": 2.5, "lifetime_ps": 10, "percent_of_heat": 3.0}, {"branch": 3, "at": "q = (0, 0, 1/3)", "equivalent_wavevectors": 2, "frequency_cm-1": 28, "speed_km_per_s": 5.8, "lifetime_ps": 9.2, "percent_of_heat": 2.6}, {"branch": 5, "at": "q = (1/5, 0, 1/3)", "equivalent_wavevectors": 6, "frequency_cm-1": 50, "speed_km_per_s": 4.4, "lifetime_ps": 2.9, "percent_of_heat": 2.6}, {"branch": 1, "at": "q = (0, 1/5, 1/3)", "equivalent_wavevectors": 6, "frequency_cm-1": 26, "speed_km_per_s": 2.3, "lifetime_ps": 9.9, "percent_of_heat": 2.5}, {"branch": 2, "at": "q = (0, 0, 1/3)", "equivalent_wavevectors": 2, "frequency_cm-1": 18, "speed_km_per_s": 3.5, "lifetime_ps": 18, "percent_of_heat": 1.8}, {"branch": 1, "at": "q = (0, 0, 1/3)", "equivalent_wavevectors": 2, "frequency_cm-1": 18, "speed_km_per_s": 3.5, "lifetime_ps": 18, "percent_of_heat": 1.8}], "heat_capacity_weighted_anharmonic_linewidth_percent_of_frequency": 2.8, "cubic_forces_at_classical_thermal_displacements_percent_of_harmonic": 12, "four_phonon_percent_of_heat_carrying_phonons_scattering": 20, "tunnelling_percent_of_conductivity": 31}, "structure": {"cell": {"a": 8.625, "c": 24.012}, "sites": [["Ba", "3a", 0, 0, 0], ["Hf", "6c", 0, 0, 0.1508], ["Hf", "6c", 0, 0, 0.3516], ["P", "18f", 0.0037, 0.288, 0.7486], ["O", "18f", -0.0053, 0.8128, 0.9068], ["O", "18f", 0.0223, 0.8194, 0.1982], ["O", "18f", 0.0575, 0.2182, 0.3987], ["O", "18f", 0.0736, 0.2227, 0.7004]], "relaxed_in": "r²SCAN", "starting_structure": "a guess, made by putting other elements into another crystal's structure, and relaxing or resizing it with learned potentials"}, "ground_state": {"method": "r²SCAN", "program": "dft", "energy_above_hull_meV_per_atom": 0, "magnetic_order": "none"}, "notes_on_the_results": {"notes": ["The isotopes' scattering is by Tamura's formula, with each atom's density of modes from our own sum over 9,523 wavevectors, in place of phono3py's widths.", "The four-phonon rates are our own sum of the golden rule. Beside the quartic constants, their amplitude has the cubic ones in second order, which cancel much of the quartic term where stiff bonds swing.", "Resonances, which the three-phonon rates already count, are subtracted from the four-phonon ones, and a rate that then falls below zero is set to zero.", "The conductivity along c may not be converged, since the mesh of phonons has no more wavevectors along c than the coarser one that checks it.", "The conductivity would be 23% higher without four-phonon scattering, and 1% lower in the relaxation-time approximation.", "Our own correction for the longest sound waves, which phono3py's mesh samples poorly, gives 7% of the conductivity.", "The grains' walls are taken to scatter every phonon. The conductivity in grains includes 0.37 W/(m K) of tunnelling, which was calculated again with the walls' scattering added to the modes' widths. The values by axis within one grain include tunnelling.", "Tunnelling isn't calculated again for the mean values without four-phonon scattering and with one isotope of each element, but is held at 0.37 W/(m K).", "By the fitted force constants, the lowest optical mode at Γ is 41 cm⁻¹, moving the atoms mostly perpendicular to c, with 79% of its kinetic energy on Ba and 12% on O; and the lowest mode of the waves that double the cell, at q = (0, 0, 3/2), is 23 cm⁻¹, moving the atoms mostly perpendicular to c, with 80% of its kinetic energy on Ba and 12% on O. Under 40 cm⁻¹ the fit can be off by tens of cm⁻¹, and can hide a weak instability. A mode can be low because its atoms are heavy, so these shares needn't show which atom is held most loosely.", "A separate calculation of its harmonic spectrum, by frozen waves, found no imaginary mode at its own wavevectors."]}, "run_times": {"this_property": ["Drawing of randomly displaced supercells: 5 s on 4 vCPUs (AMD EPYC).", "r²SCAN single point, 52 runs: from 10 s (105 atoms, 2 k-points) to 56 s (175 atoms, 4 k-points) on 16 vCPUs (AMD EPYC), summing to 21 min.", "r²SCAN DFPT permittivity and Born charges with their ground state (35 atoms, 25 k-points, further k-points of its own for the field's response): 33 s on 16 vCPUs (AMD EPYC).", "phono3py and our own script, phonon Boltzmann transport with three-phonon scattering and randomly sampled four-phonon processes, after a fit of force constants to given forces (35 atoms, 225 three-phonon q-points): 16 min on 16 vCPUs (AMD EPYC).", "Together these used 10 vCPU-hours."]}}